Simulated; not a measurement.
{"formula": "Ca2Au6Zn3", "space_group": "R-3c", "property": "plasma frequency and Fermi velocity", "method": {"name": "r²SCAN", "program": "The DFT code and BoltzTraP2 26.3.1", "known_error": "In our tests on 28 metals, its plasma frequencies missed the measured ones by 13% in the median and were mostly too high, most of all in the magnets Fe and FeSn, at 1.7 and 2.6 times the measured."}, "notes": ["BoltzTraP2 interpolated the bands from 3009 irreducible k-points. The sums over the Fermi surface are at 300 K, without spin–orbit coupling. The plasma frequency is Drude's, unscreened. All electrons are taken to have one mean free path λ, which isn't calculated. Correlations that make electrons heavier are left out."], "structure": {"cell": {"a": 8.263, "c": 21.841}, "sites": [["Ca", "12c", 0, 0, 0.0916], ["Au", "36f", 0.0118, 0.3671, 0.3505], ["Zn", "18e", 0.1926, 0, 0.25]], "relaxed_in": "r²SCAN", "starting_structure": "a guess, made by putting other elements into another crystal's structure, and relaxing or resizing it with learned potentials"}, "values": {"plasma_frequency_eV": 4.5, "rms_fermi_velocity_1e5_m_per_s": 6.84, "resistivity_times_mean_free_path_1e-16_ohm_m2": 17.7, "lowest_plasma_frequency_eV": 4.21, "highest_plasma_frequency_eV": 5.04, "resistivity_times_mean_free_path_along_best_axis_1e-16_ohm_m2": 14.8, "resistivity_times_mean_free_path_along_worst_axis_1e-16_ohm_m2": 19.5}, "ground_state": {"method": "r²SCAN", "program": "dft", "energy_above_hull_meV_per_atom": 0, "magnetic_order": "none"}, "notes_on_the_results": {"notes": ["The plasma frequency is 4.21 eV in the ab plane and 5.04 along c, with a root mean square of 4.50. On their own k-mesh, these sums have 0.32 states per eV and atom at the Fermi level.", "The resistivity times λ is 19.5 × 10⁻¹⁶ Ω m² in the ab plane and 14.8 along c, with a harmonic mean of 17.7."]}, "run_times": {"this_property": ["r²SCAN single point with band energies, 16 runs (22 atoms, 5×5×5 k-mesh): from 26 s (bands at 32 k-points) to 2.2 min (bands at 602 k-points) on 16 vCPUs (Intel Xeon), summing to 24 min.", "BoltzTraP2, band interpolation and Boltzmann transport, 6 runs (22 atoms, 8 bands): from 3 s (32 irreducible k-points) to 55 s (3,009 irreducible k-points) on 4 vCPUs, summing to 84 s.", "Together these used 6.4 vCPU-hours."]}}